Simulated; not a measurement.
{"series": "Selective deposition: Hf(NMe₂)₄ [tetrakis(dimethylamido)hafnium] on a layer of phenol on each surface", "what_changes": "the surface", "about": "These values are gathered from the members' own records, and the series may have further members that aren't given here. A pair of members is compared in the methods that have both. The methods disagree on it if two put it in opposite orders, each by more than any stated margin, and it's otherwise too close to tell if one is within that margin. Signs are counted likewise. A percentage is null where the mean size is within the margin. Agreement between methods doesn't show that they're right.", "quantities": [{"quantity": "the whole precursor's adsorption energy on the full layer, in eV", "methods_and_checks": ["Plane-wave PAW DFT on slabs in the DFT code. Learned potentials proposed the structures, r²SCAN+rVV10 converged them, and any other method is a single point on those. Energies have no zero-point terms. Each member has the fastest of its searched reactions, by transition-state theory at 250 °C and 10 Pa, so the sort can change along the series. A product can fall back until its by-product leaves, or until a further step uses it up, which is assumed to take a second. An H atom that splits off an arriving molecule on a metal is assumed not to return. The layer is one packing in a small periodic cell, on an ideal slab, and a missing molecule repeats in every cell. A real layer has a range of gaps, and boundaries and dirt, and can spread aside to make room. A co-reactant can also change it, as by hydrolysing a silane's remaining ligands. So these numbers don't say whether a real film grows. No barrier in a layer has been checked against a measurement. Forty cases on layers were searched again, from another seed and with twice the effort. In r²SCAN+rVV10, 76 bound states moved by 0.06 eV on average (5% of the binding), and three were lower by 0.2 to 0.9 eV. 126 reactions' tops moved by 0.15 eV (13% of their mean distance from the gas's level): 12 were lower by 0.2 to 1.3 eV, and 14 higher by 0.2 to 1.0. So the fastest rate at 250 °C moved over a hundredfold on 17 of 75 faces. Both searches share their potentials and their rules for sites, and can miss the same path. These are calculated steps on ideal slabs, and no forecast of whether or where a film grows, even where the methods agree. A rule that we built on such steps called 22 of 50 published cases of selective deposition rightly (44%), where always saying “no selectivity” gets 25."], "members": [{"member": "amorphous Si₃N₄ with 4.3 NH₂ and 4.3 NH per nm²", "r²SCAN+rVV10": -1.13, "rev-vdW-DF2": -0.99, "optB88-vdW": -1.41, "HSE06-D3(BJ)": -1.24, "ωB97M-V": -1.24}, {"member": "bare Ru(0001)", "r²SCAN+rVV10": -0.93, "rev-vdW-DF2": -0.75, "optB88-vdW": -1.03}, {"member": "bare W(110)", "r²SCAN+rVV10": -1.03, "rev-vdW-DF2": -0.85, "optB88-vdW": -1.19}], "agreement": {"margin": 0.1, "all methods": {"on_each_member's_sign": {"agree": 3, "disagree": 0}, "on_each_pair's_order": {"agree": 1, "disagree": 0, "too_close_to_tell": 2}}, "rev-vdW-DF2 against r²SCAN+rVV10": {"on_each_member's_sign": {"agree": 3, "disagree": 0}, "on_each_pair's_order": {"agree": 1, "disagree": 0, "too_close_to_tell": 2}, "mean_difference": 0.167, "mean_absolute_difference_as_percent_of_the_mean_size": 16.2, "mean_absolute_difference_in_changes_between_members_as_percent_of_their_mean_size": 20.0}, "optB88-vdW against r²SCAN+rVV10": {"on_each_member's_sign": {"agree": 3, "disagree": 0}, "on_each_pair's_order": {"agree": 1, "disagree": 0, "too_close_to_tell": 2}, "mean_difference": -0.18, "mean_absolute_difference_as_percent_of_the_mean_size": 17.5, "mean_absolute_difference_in_changes_between_members_as_percent_of_their_mean_size": 90.0}}}, {"quantity": "the energy of the fastest reaction's top on the full layer, from the reactants, in eV", "methods_and_checks": ["Plane-wave PAW DFT on slabs in the DFT code. Learned potentials proposed the structures, r²SCAN+rVV10 converged them, and any other method is a single point on those. Energies have no zero-point terms. Each member has the fastest of its searched reactions, by transition-state theory at 250 °C and 10 Pa, so the sort can change along the series. A product can fall back until its by-product leaves, or until a further step uses it up, which is assumed to take a second. An H atom that splits off an arriving molecule on a metal is assumed not to return. The layer is one packing in a small periodic cell, on an ideal slab, and a missing molecule repeats in every cell. A real layer has a range of gaps, and boundaries and dirt, and can spread aside to make room. A co-reactant can also change it, as by hydrolysing a silane's remaining ligands. So these numbers don't say whether a real film grows. No barrier in a layer has been checked against a measurement. Forty cases on layers were searched again, from another seed and with twice the effort. In r²SCAN+rVV10, 76 bound states moved by 0.06 eV on average (5% of the binding), and three were lower by 0.2 to 0.9 eV. 126 reactions' tops moved by 0.15 eV (13% of their mean distance from the gas's level): 12 were lower by 0.2 to 1.3 eV, and 14 higher by 0.2 to 1.0. So the fastest rate at 250 °C moved over a hundredfold on 17 of 75 faces. Both searches share their potentials and their rules for sites, and can miss the same path. These are calculated steps on ideal slabs, and no forecast of whether or where a film grows, even where the methods agree. A rule that we built on such steps called 22 of 50 published cases of selective deposition rightly (44%), where always saying “no selectivity” gets 25."], "members": [{"member": "amorphous Si₃N₄ with 4.3 NH₂ and 4.3 NH per nm²", "note": "N–H* + Hf(NMe₂)₄ → N–Hf(NMe₂)₃* + HNMe₂.", "r²SCAN+rVV10": -0.26, "rev-vdW-DF2": -0.04, "optB88-vdW": -0.46, "HSE06-D3(BJ)": -0.32, "ωB97M-V": -0.26}, {"member": "bare Ru(0001)", "note": "Hf(NMe₂)₄ → C₈H₂₃HfN₄* + H*, by C–H scission.", "r²SCAN+rVV10": -0.03, "rev-vdW-DF2": 0.18, "optB88-vdW": -0.08}, {"member": "bare W(110)", "note": "Hf(NMe₂)₄ → C₈H₂₃HfN₄* + H*, by C–H scission. Its product has a HfC₈H₂₃N₄ with no bond to the face or the layer. Whether that would stay wasn't calculated.", "r²SCAN+rVV10": -0.08, "rev-vdW-DF2": 0.02, "optB88-vdW": -0.31}], "agreement": {"margin": 0.1, "all methods": {"on_each_member's_sign": {"agree": 0, "disagree": 0, "too_close_to_tell": 3}, "on_each_pair's_order": {"agree": 1, "disagree": 0, "too_close_to_tell": 2}}, "rev-vdW-DF2 against r²SCAN+rVV10": {"on_each_member's_sign": {"agree": 0, "disagree": 0, "too_close_to_tell": 3}, "on_each_pair's_order": {"agree": 1, "disagree": 0, "too_close_to_tell": 2}, "mean_difference": 0.177, "mean_absolute_difference_as_percent_of_the_mean_size": 143.2, "mean_absolute_difference_in_changes_between_members_as_percent_of_their_mean_size": 52.2}, "optB88-vdW against r²SCAN+rVV10": {"on_each_member's_sign": {"agree": 1, "disagree": 0, "too_close_to_tell": 2}, "on_each_pair's_order": {"agree": 2, "disagree": 0, "too_close_to_tell": 1}, "mean_difference": -0.16, "mean_absolute_difference_as_percent_of_the_mean_size": 129.7, "mean_absolute_difference_in_changes_between_members_as_percent_of_their_mean_size": 78.3}}}, {"quantity": "the whole precursor's adsorption energy on the layer with one molecule missing, in eV", "methods_and_checks": ["Plane-wave PAW DFT on slabs in the DFT code. Learned potentials proposed the structures, r²SCAN+rVV10 converged them, and any other method is a single point on those. Energies have no zero-point terms. Each member has the fastest of its searched reactions, by transition-state theory at 250 °C and 10 Pa, so the sort can change along the series. A product can fall back until its by-product leaves, or until a further step uses it up, which is assumed to take a second. An H atom that splits off an arriving molecule on a metal is assumed not to return. The layer is one packing in a small periodic cell, on an ideal slab, and a missing molecule repeats in every cell. A real layer has a range of gaps, and boundaries and dirt, and can spread aside to make room. A co-reactant can also change it, as by hydrolysing a silane's remaining ligands. So these numbers don't say whether a real film grows. No barrier in a layer has been checked against a measurement. Forty cases on layers were searched again, from another seed and with twice the effort. In r²SCAN+rVV10, 76 bound states moved by 0.06 eV on average (5% of the binding), and three were lower by 0.2 to 0.9 eV. 126 reactions' tops moved by 0.15 eV (13% of their mean distance from the gas's level): 12 were lower by 0.2 to 1.3 eV, and 14 higher by 0.2 to 1.0. So the fastest rate at 250 °C moved over a hundredfold on 17 of 75 faces. Both searches share their potentials and their rules for sites, and can miss the same path. These are calculated steps on ideal slabs, and no forecast of whether or where a film grows, even where the methods agree. A rule that we built on such steps called 22 of 50 published cases of selective deposition rightly (44%), where always saying “no selectivity” gets 25."], "members": [{"member": "amorphous Si₃N₄ with 4.3 NH₂ and 4.3 NH per nm²", "r²SCAN+rVV10": -1.13, "rev-vdW-DF2": -0.93, "optB88-vdW": -1.31, "HSE06-D3(BJ)": -1.23, "ωB97M-V": -1.22}, {"member": "bare Ru(0001)", "r²SCAN+rVV10": -1.14, "rev-vdW-DF2": -0.91, "optB88-vdW": -1.2}, {"member": "bare W(110)", "r²SCAN+rVV10": -1.1, "rev-vdW-DF2": -0.87, "optB88-vdW": -1.15}], "agreement": {"margin": 0.1, "all methods": {"on_each_member's_sign": {"agree": 3, "disagree": 0}, "on_each_pair's_order": {"agree": 0, "disagree": 0, "too_close_to_tell": 3}}, "rev-vdW-DF2 against r²SCAN+rVV10": {"on_each_member's_sign": {"agree": 3, "disagree": 0}, "on_each_pair's_order": {"agree": 0, "disagree": 0, "too_close_to_tell": 3}, "mean_difference": 0.22, "mean_absolute_difference_as_percent_of_the_mean_size": 19.6, "mean_absolute_difference_in_changes_between_members_as_percent_of_their_mean_size": null}, "optB88-vdW against r²SCAN+rVV10": {"on_each_member's_sign": {"agree": 3, "disagree": 0}, "on_each_pair's_order": {"agree": 0, "disagree": 0, "too_close_to_tell": 3}, "mean_difference": -0.0967, "mean_absolute_difference_as_percent_of_the_mean_size": 8.6, "mean_absolute_difference_in_changes_between_members_as_percent_of_their_mean_size": null}}}, {"quantity": "the energy of the fastest reaction's top on the layer with one molecule missing, from the reactants, in eV", "methods_and_checks": ["Plane-wave PAW DFT on slabs in the DFT code. Learned potentials proposed the structures, r²SCAN+rVV10 converged them, and any other method is a single point on those. Energies have no zero-point terms. Each member has the fastest of its searched reactions, by transition-state theory at 250 °C and 10 Pa, so the sort can change along the series. A product can fall back until its by-product leaves, or until a further step uses it up, which is assumed to take a second. An H atom that splits off an arriving molecule on a metal is assumed not to return. The layer is one packing in a small periodic cell, on an ideal slab, and a missing molecule repeats in every cell. A real layer has a range of gaps, and boundaries and dirt, and can spread aside to make room. A co-reactant can also change it, as by hydrolysing a silane's remaining ligands. So these numbers don't say whether a real film grows. No barrier in a layer has been checked against a measurement. Forty cases on layers were searched again, from another seed and with twice the effort. In r²SCAN+rVV10, 76 bound states moved by 0.06 eV on average (5% of the binding), and three were lower by 0.2 to 0.9 eV. 126 reactions' tops moved by 0.15 eV (13% of their mean distance from the gas's level): 12 were lower by 0.2 to 1.3 eV, and 14 higher by 0.2 to 1.0. So the fastest rate at 250 °C moved over a hundredfold on 17 of 75 faces. Both searches share their potentials and their rules for sites, and can miss the same path. These are calculated steps on ideal slabs, and no forecast of whether or where a film grows, even where the methods agree. A rule that we built on such steps called 22 of 50 published cases of selective deposition rightly (44%), where always saying “no selectivity” gets 25."], "members": [{"member": "amorphous Si₃N₄ with 4.3 NH₂ and 4.3 NH per nm²", "note": "N–H* + Hf(NMe₂)₄ → N–Hf(NMe₂)₃* + HNMe₂.", "r²SCAN+rVV10": -0.76, "rev-vdW-DF2": -0.5, "optB88-vdW": -0.91, "HSE06-D3(BJ)": -0.81, "ωB97M-V": -0.81}, {"member": "bare Ru(0001)", "note": "Hf(NMe₂)₄ → C₈H₂₃HfN₄* + H*, by C–H scission.", "r²SCAN+rVV10": -0.54, "rev-vdW-DF2": -0.31, "optB88-vdW": -0.47}, {"member": "bare W(110)", "note": "Hf(NMe₂)₄ → C₈H₂₃HfN₄* + H*, by C–H scission.", "r²SCAN+rVV10": -0.46, "rev-vdW-DF2": -0.23, "optB88-vdW": -0.43}], "agreement": {"margin": 0.1, "all methods": {"on_each_member's_sign": {"agree": 3, "disagree": 0}, "on_each_pair's_order": {"agree": 2, "disagree": 0, "too_close_to_tell": 1}}, "rev-vdW-DF2 against r²SCAN+rVV10": {"on_each_member's_sign": {"agree": 3, "disagree": 0}, "on_each_pair's_order": {"agree": 2, "disagree": 0, "too_close_to_tell": 1}, "mean_difference": 0.24, "mean_absolute_difference_as_percent_of_the_mean_size": 40.9, "mean_absolute_difference_in_changes_between_members_as_percent_of_their_mean_size": 10.0}, "optB88-vdW against r²SCAN+rVV10": {"on_each_member's_sign": {"agree": 3, "disagree": 0}, "on_each_pair's_order": {"agree": 2, "disagree": 0, "too_close_to_tell": 1}, "mean_difference": -0.0167, "mean_absolute_difference_as_percent_of_the_mean_size": 14.2, "mean_absolute_difference_in_changes_between_members_as_percent_of_their_mean_size": 73.3}}}]}